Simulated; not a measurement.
{"formula": "Ba9SrTi10O30", "space_group": "P4", "property": "a calculation that gave no result", "of": "the electronic and static permittivities, Born charges and optical vibrations at Γ", "method": {"name": "the dielectric response, starting from the crystal as relaxed in r²SCAN0", "program": "our DFT code", "in_general": "Perturbation theory gives the electronic permittivity and Born charges, without dispersion corrections. Where it can't take the ground state's functional, the crystal is relaxed in another. Harmonic vibrations give the ions' part. Against measurements, r²SCAN's electronic permittivity was typically 5% off (HSE06's 2%), at worst 31% high or 66% low, and the top frequency 3%. Across 120 crystals, r²SCAN's static permittivity was typically 4% off below 20, and 21% above. Our DFT code gives the electrons' response and force constants. A repeat uses VASP. Our own scripts take slopes where VASP gives only forces or Berry phases, impose symmetry and sum rules, find the modes, and apply Gonze and Lee's formulas.", "caveats": ["The real crystal has Ba and Sr at random. This is an ordered model of it, in a supercell of ten formula units."]}, "notes": ["Its times may leave out other runs that it had begun."], "structure": {"cell": {"a": 8.811, "c": 8.13}, "sites": [["Ba", "1a", 0, 0, 0], ["Ba", "4d", 0.1995, 0.4008, -0.0006], ["Ba", "4d", 0.1997, 0.4005, 0.4999], ["Sr", "1a", 0, 0, 0.4922], ["Ti", "1b", 0.5, 0.5, 0.2409], ["Ti", "1b", 0.5, 0.5, 0.7403], ["Ti", "4d", 0.0998, 0.7013, 0.2423], ["Ti", "4d", 0.0993, 0.7023, 0.7389], ["O", "1b", 0.5, 0.5, 0.0182], ["O", "1b", 0.5, 0.5, 0.518], ["O", "2c", 0, 0.5, 0.261], ["O", "2c", 0, 0.5, 0.7573], ["O", "4d", 0.0986, 0.1976, 0.2636], ["O", "4d", 0.0991, 0.1988, 0.7585], ["O", "4d", 0.0996, 0.7012, 0.0195], ["O", "4d", 0.0988, 0.7052, 0.517], ["O", "4d", 0.3003, 0.6011, 0.2602], ["O", "4d", 0.3, 0.6011, 0.7589]], "relaxed_in": "r²SCAN0", "starting_structure": "a guess, made by putting Sr on some of the Ba sites of a supercell of BaTiO3"}, "notes_on_the_results": {"notes": ["It was stopped before it finished."]}, "run_times": {"this_calculation": ["Our DFT code, r²SCAN DFPT Γ-point phonons with their ground state (50 atoms, 8 k-points): 27 min on 16 vCPUs (AMD EPYC).", "Our DFT code, r²SCAN DFPT Γ-point phonons with their ground state, unfinished (50 atoms, 36 k-points): 5.0 h on 16 vCPUs (Intel Xeon).", "Together these used 87 vCPU-hours."]}}